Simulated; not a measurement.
{"title": "Diffusion of Na through Nb₂N, as an interstitial", "series": ["Guests in Nb₂N, between the sites", "Na in conducting nitrides, between the sites"], "method": "Plane-wave PAW DFT in our DFT code, in a neutral periodic cell of the ideal crystal, of fixed size, at 0 K, with no zero-point energy or spin–orbit coupling. The learned potential PET-OMat-S 1.0 proposed starting structures, and gives none of the values. r²SCAN relaxed them with quicker settings: a 2×2×2 k-mesh, a smearing of 0.2 eV, coarser grids, larger cores for a host's late metals, and plane waves that fade out around 390 eV. r²SCAN's energies are single points at those structures, on a 6×6×6 mesh (interpolated from a coarser one) with that cutoff at 510 eV and a search for lower electronic and magnetic states, and are extrapolated from a smearing of 0.1 eV to none. PBEsol, RPBE and optB86b-vdW gave single points on the coarse mesh, with spin only where r²SCAN has moments and with those structures stretched to each one's own lattice, and take r²SCAN's correction for the mesh.", "search": "The potential found 13 forms and tried 36 paths between them. r²SCAN then made 13 relaxations, screened the saddles that could matter by single points, and made 5 climbing-image elastic bands, from bent starts. No saddle's vibrations were calculated. The search lets the guest push out a host atom that stays near, but adds no other defect to the ideal crystal. This is diffusion through the perfect lattice, while in a real film grain boundaries are often much faster.", "definitions": "The migration barrier is the highest saddle of the lowest path found on which the guest can travel without end, over the defect's lowest form. The highest saddle over the guest's own element is the solution energy plus the barrier. The guest comes from body-centred cubic Na. A relaxation volume is by how much the defect would swell the crystal at a fixed shape (which the bulk modulus also assumes), and directions are on the conventional cell's three axes.", "known_errors": "Interstitials' barriers in compounds haven't been checked against measurements. In tests, a final mesh 1.6 times as dense moved 9 barriers by 0.01 eV on average (0.4% of their size, and 0.03 eV at most), and 21 vacancies' formation energies by 0.03 eV on average (1.4% of their size, and 0.13 eV at most). Cells of twice the size moved 14 barriers by 0.09 eV on average (3.0% of their size, and 0.39 eV at most), and 12 vacancies' formation energies by 0.07 eV on average (2.3% of their size, and 0.29 eV at most). VASP in our DFT code's place moved 7 barriers by 0.01 eV on average (0.3% of their size, and 0.02 eV at most), and 4 vacancies' formation energies by 0.01 eV on average (0.3% of their size, and 0.02 eV at most). The search can miss a lower path or form. Of 53 routes that a test searched again, twice as hard and with other potentials, 4 ended with a saddle or a resting form over 0.1 eV lower, and 2 with one that much higher, by up to 23% of the barrier. ", "host": {"name": "Nb₂N", "structure": "ε-Fe₂N type, a hexagonal metal with half its octahedral holes filled", "space_group": "P-31m (162)", "r²SCAN lattice constants, Å": [5.304, 5.304, 4.977], "r²SCAN bulk modulus, GPa": 270, "supercell": "108 sites, at least 11.72 Å from their images", "formation energy, eV per atom": {"r²SCAN": -1.05, "PBEsol": -1.07, "RPBE": -0.81, "optB86b-vdW": -1.05}, "r²SCAN mean Bader charges, e": {"Nb": 0.89, "N": -1.78}, "r²SCAN chemical potentials, in eV from the pure elements'": {"Nb-rich": {"Nb": 0.0, "N": -3.15}, "N-rich": {"Nb": -1.58, "N": 0.0}}}, "values": {"migration barrier, eV": {"r²SCAN": 0.51, "PBEsol": 0.55, "RPBE": 0.5, "optB86b-vdW": 0.6}, "solution energy, eV": {"r²SCAN": 7.65, "PBEsol": 7.79, "RPBE": 7.8, "optB86b-vdW": 7.5}, "highest saddle over the guest's own element, eV": {"r²SCAN": 8.16, "PBEsol": 8.34, "RPBE": 8.3, "optB86b-vdW": 8.1}, "directions": "That barrier is for travel within the (0 0 1) plane or any equivalent.", "migration barrier in all three dimensions, eV": {"r²SCAN": 0.99, "PBEsol": 1.27, "RPBE": 1.05, "optB86b-vdW": 1.24}, "agreement": "r²SCAN, PBEsol, RPBE and optB86b-vdW put the migration barrier from 0.50 to 0.60 eV, a spread of 20% of r²SCAN's value."}, "rates": {"about": "Each is log₁₀ of a rate in s⁻¹, as ν exp(−E/kT) with that functional's energy. ν is 4.7 THz, the frequency in a sine-shaped well of the limiting hop's r²SCAN height, length and mass. That leaves out the entropy and the number of equivalent hops, which can add two or more decades, and an error of 0.1 eV is 0.75 decades at 400 °C.", "one interstitial's passages over the highest saddle": {"100 °C": {"r²SCAN": 5.8, "PBEsol": 5.3, "RPBE": 5.9, "optB86b-vdW": 4.6}, "400 °C": {"r²SCAN": 8.9, "PBEsol": 8.6, "RPBE": 8.9, "optB86b-vdW": 8.2}, "800 °C": {"r²SCAN": 10.3, "PBEsol": 10.1, "RPBE": 10.3, "optB86b-vdW": 9.9}}}, "the lowest form, in r²SCAN": {"form": "The guest lies off the sites, 1.81 Å from the nearest.", "guest's nearest atoms' distances, Å": {"Nb": [2.31, 2.38, 2.38, 2.63, 2.64, 2.68], "N": [2.46, 2.54, 2.54, 2.63]}, "guest's Bader charge, e": 0.66, "guest's Bader volume, Å³": 5.9, "guest's moment, μB": 0.0, "relaxation volume, Å³": 11.8, "atoms around the guest (x y z from it, Å)": "Nb -0.80 -1.38 -1.68; Nb -1.80 0.64 1.42; Nb 1.45 -1.24 1.41; N 0.27 0.46 2.40; N -2.32 -1.02 -0.07; N 0.28 -2.52 -0.07; N 0.26 0.46 -2.58; Nb -0.64 2.11 -1.43; Nb 2.15 0.50 -1.43; Nb 1.19 2.06 1.23; N -2.39 2.04 -0.11; N 2.97 -1.05 -0.11; Nb -1.48 -2.56 1.14"}, "the highest saddle, in r²SCAN": {"on a hop in which": "the guest moves 1.64 Å", "guest's nearest atoms' distances, Å": {"Nb": [2.19, 2.32, 2.4, 2.64], "N": [2.4, 2.45, 2.75]}, "guest's Bader charge, e": 0.67, "guest's Bader volume, Å³": 6.0, "guest's moment, μB": 0.0, "relaxation volume, Å³": 14.7, "atoms around the guest (x y z from it, Å)": "Nb 1.72 0.35 -1.31; Nb -0.97 0.32 2.08; Nb -1.76 -1.38 -0.88; N 0.25 -1.21 -2.06; N -2.41 0.29 0.38; Nb -1.65 1.89 -0.84; N 0.25 1.80 -2.07; Nb 2.00 -1.22 1.65; N 2.97 0.29 0.43; Nb 1.09 -2.74 -0.86; Nb 1.97 1.79 1.62; N 0.21 -1.24 2.95; Nb -0.65 -2.75 1.66; Nb -0.68 0.28 -3.28; N 0.22 1.84 2.95"}, "path": {"about": "Energies here are r²SCAN's with the quicker settings, over form A, which is the lowest with the final ones. These hops can be repeated without end, and each round advances the guest by 2.65 Å along [1 1 0] on average.", "forms": {"A": {"energy, eV": 0.0, "form": "The guest lies off the sites, 1.81 Å from the nearest."}, "B": {"energy, eV": 0.29, "form": "The guest lies off the sites, 2.15 Å from the nearest."}, "C": {"energy, eV": 0.56, "form": "The guest lies off the sites, 1.37 Å from the nearest. Empty or shared site: Nb (1.4 Å from the guest). An atom of Nb (2.2 Å from the guest) lies off the sites, 2.13 Å from an atom of N."}}, "hops": [{"from": "B", "to": "C", "in which": "the guest moves 1.64 Å", "top, eV": 0.57}, {"from": "C", "to": "B", "in which": "the guest moves 1.64 Å", "top, eV": 0.57}]}, "run_times": ["r²SCAN relaxation of the perfect supercell, in our DFT code (108 atoms): 61 s on 16 vCPUs (AMD EPYC).", "r²SCAN single points at the full cutoff, on the fine mesh with a search for lower electronic states, and on the coarse mesh, in our DFT code (108 atoms): 679 s on 16 vCPUs (AMD EPYC).", "single points in PBEsol, RPBE, optB86b-vdW, in our DFT code (108 atoms): 146 s on 8 vCPUs (AMD EPYC).", "relaxations of a reference crystal or molecule in each functional, in our DFT code, 8 runs (1 to 9 atoms): 7 to 87 s each on 8 vCPUs (AMD EPYC).", "a search for forms and paths with the learned potential PET-OMat-S 1.0, which only proposes structures (109 atoms): 873 s on 8 vCPUs (Intel Xeon).", "a stretch of the search for the lowest path, which is many r²SCAN relaxations and elastic bands, in our DFT code (109 atoms): 140 s on one H100.", "r²SCAN single points at the full cutoff, on the fine mesh with a search for lower electronic states, and on the coarse mesh, in our DFT code, 3 runs (109 atoms): 33 to 37 s each on one H100.", "single points in PBEsol, RPBE, optB86b-vdW, in our DFT code (109 atoms): 25 s on one H100."]}